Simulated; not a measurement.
{"formula": "Pt7AlSn2", "space_group": "I4/mmm", "property": "Bader charges", "method": {"name": "r²SCAN, with Bader's analysis of the density", "program": "our DFT code", "known_error": "In our tests on over 100 crystals, our DFT code's and VASP's mean charges of an element differed by 0.01 e in the median, and by about 0.3 e at most, in perchlorates, where our DFT code's match a calculation with all the electrons."}, "notes": ["Sites are numbered by element in the order of the structure's list, and are given only where an element's atoms differ by 0.05 e or more.", "A Bader charge is not an oxidation state: in a salt it's usually smaller, and in an alloy it also counts how the atoms share the space.", "Our own script averages the atoms' charges, and gives any maximum of the density on a bond between two like atoms of a non-metal or metalloid to those atoms.", "Electrons between the atoms, as in an electride, count as an atom's unless the density has a maximum there.", "The values leave out spin–orbit coupling."], "values": {"mean_charges_e": {"Pt": -0.63, "Al": 2.2, "Sn": 1.1}, "charges_of_unlike_sites_e": {"Pt1": -0.62, "Pt2": -0.57, "Pt3": -0.66}, "mean_basin_volumes_Å3": {"Pt": 19.8, "Al": 5.0, "Sn": 15.7}}, "structure": {"cell": {"a": 3.939, "c": 22.568}, "sites": [["Pt", "2a", 0, 0, 0], ["Pt", "4d", 0, 0.5, 0.25], ["Pt", "8g", 0, 0.5, 0.0842], ["Al", "2b", 0, 0, 0.5], ["Sn", "4e", 0, 0, 0.1678]], "relaxed_in": "r²SCAN", "starting_structure": "a guess, made by putting other elements into a known structure and scaling its cell"}, "ground_state": {"method": "r²SCAN", "program": "our DFT code", "energy_above_hull_meV_per_atom": 66, "magnetic_order": "none"}, "run_times": {"this_property": ["Our DFT code, r²SCAN single point with Bader charges (10 atoms, 675 k-points): 25 s on 4 vCPUs (AMD EPYC)."]}}